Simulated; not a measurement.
{"formula": "BaYInO4", "space_group": "P2_1/c", "property": "infrared spectrum", "method": {"name": "r²SCAN, from the harmonic vibrations at Γ and the Born charges", "program": "dft", "known_error": "In our tests of r²SCAN on 200 measured infrared and Raman lines of 41 crystals, half of the frequencies were within 1.6% and nine in ten within 7%, soft ones worst, but no intensity was compared with a measurement."}, "notes": ["By symmetry, the optical modes are 21Ag + 21Bg, seen in Raman spectra alone; and 20Au + 19Bu, seen in infrared spectra alone.", "Only a few kinds of bond are examined in naming a mode's motion, so it may also stretch others.", "The lines are at their harmonic, transverse frequencies. Stability away from Γ wasn't calculated. Intensities are areas, averaged over directions and for a mole of the formula as it's written. A relative one has the largest as 100, and is null where symmetry forbids the line. Brackets give the direction of the field that is absorbed. Only the main shares of the kinetic energy are given.", "The remaining notes are on the crystal's structure and ground state.", "The gap in r²SCAN is typically 20 to 30% too narrow, by our tests."], "caution": "Some of these results are doubtful; see the notes after them.", "values": {"infrared_active_lines": 39, "strongest_line_cm-1": 294, "its_intensity_km_per_mol": 922, "total_intensity_km_per_mol": 5326, "highest_polar_longitudinal_frequency_cm-1": 647, "lines": [{"frequency_cm-1": 66, "symmetry": "Au (∥ b)", "relative_intensity": 0, "raman_active": false, "kinetic_energy": "Ba 77%"}, {"frequency_cm-1": 69, "symmetry": "Ag", "relative_intensity": null, "raman_active": true, "kinetic_energy": "Ba 91%"}, {"frequency_cm-1": 79, "symmetry": "Bg", "relative_intensity": null, "raman_active": true, "kinetic_energy": "Ba 76%"}, {"frequency_cm-1": 82, "symmetry": "Ag", "relative_intensity": null, "raman_active": true, "kinetic_energy": "Ba 78%"}, {"frequency_cm-1": 84, "symmetry": "Bu (⊥ b)", "relative_intensity": 6, "raman_active": false, "kinetic_energy": "Ba 66%, Y 17%"}, {"frequency_cm-1": 88, "symmetry": "Au (∥ b)", "relative_intensity": 1, "raman_active": false, "kinetic_energy": "Ba 51%, Y 32%"}, {"frequency_cm-1": 90, "symmetry": "Bu (⊥ b)", "relative_intensity": 0, "raman_active": false, "kinetic_energy": "Ba 64%, Y 23%"}, {"frequency_cm-1": 91, "symmetry": "Au (∥ b)", "relative_intensity": 1, "raman_active": false, "kinetic_energy": "Ba 44%, In 24%, Y 24%"}, {"frequency_cm-1": 93, "symmetry": "Bg", "relative_intensity": null, "raman_active": true, "kinetic_energy": "Ba 71%, In 26%"}, {"frequency_cm-1": 105, "symmetry": "Bu (⊥ b)", "relative_intensity": 5, "raman_active": false, "kinetic_energy": "Ba 65%"}, {"frequency_cm-1": 105, "symmetry": "Bg", "relative_intensity": null, "raman_active": true, "kinetic_energy": "Ba 63%, In 27%"}, {"frequency_cm-1": 109, "symmetry": "Ag", "relative_intensity": null, "raman_active": true, "kinetic_energy": "In 65%"}, {"frequency_cm-1": 115, "symmetry": "Ag", "relative_intensity": null, "raman_active": true, "kinetic_energy": "Ba 79%"}, {"frequency_cm-1": 122, "symmetry": "Bg", "relative_intensity": null, "raman_active": true, "kinetic_energy": "Ba 41%, Y 27%, In 26%"}, {"frequency_cm-1": 123, "symmetry": "Au (∥ b)", "relative_intensity": 0, "raman_active": false, "kinetic_energy": "Y 44%, Ba 22%, In 20%"}, {"frequency_cm-1": 129, "symmetry": "Ag", "relative_intensity": null, "raman_active": true, "kinetic_energy": "In 50%, Y 40%"}, {"frequency_cm-1": 140, "symmetry": "Au (∥ b)", "relative_intensity": 3, "raman_active": false, "kinetic_energy": "Y 29%, In 28%, O 24%"}, {"frequency_cm-1": 141, "symmetry": "Bu (⊥ b)", "relative_intensity": 7, "raman_active": false, "kinetic_energy": "Y 37%, In 27%, Ba 23%"}, {"frequency_cm-1": 145, "symmetry": "Ag", "relative_intensity": null, "raman_active": true, "kinetic_energy": "Y 35%, O 30%, In 25%"}, {"frequency_cm-1": 150, "symmetry": "Bu (⊥ b)", "relative_intensity": 7, "raman_active": false, "kinetic_energy": "Y 49%, In 35%"}, {"frequency_cm-1": 151, "symmetry": "Bg", "relative_intensity": null, "raman_active": true, "kinetic_energy": "Y 46%, In 24%, O 21%"}, {"frequency_cm-1": 157, "symmetry": "Au (∥ b)", "relative_intensity": 6, "raman_active": false, "kinetic_energy": "Y 37%, In 26%, O 21%"}, {"frequency_cm-1": 166, "symmetry": "Bu (⊥ b)", "relative_intensity": 3, "raman_active": false, "kinetic_energy": "In 53%, Y 24%, O 21%"}, {"frequency_cm-1": 167, "symmetry": "Ag", "relative_intensity": null, "raman_active": true, "kinetic_energy": "Y 55%, In 30%"}, {"frequency_cm-1": 168, "symmetry": "Au (∥ b)", "relative_intensity": 1, "raman_active": false, "kinetic_energy": "O 82%"}, {"frequency_cm-1": 177, "symmetry": "Ag", "relative_intensity": null, "raman_active": true, "kinetic_energy": "O 68%, Y 23%"}, {"frequency_cm-1": 178, "symmetry": "Bg", "relative_intensity": null, "raman_active": true, "kinetic_energy": "In 43%, Ba 21%, O 21%"}, {"frequency_cm-1": 192, "symmetry": "Bg", "relative_intensity": null, "raman_active": true, "kinetic_energy": "O 66%, In 16%"}, {"frequency_cm-1": 194, "symmetry": "Ag", "relative_intensity": null, "raman_active": true, "kinetic_energy": "Y 47%, O 37%"}, {"frequency_cm-1": 201, "symmetry": "Bu (⊥ b)", "relative_intensity": 18, "raman_active": false, "kinetic_energy": "In 44%, Y 32%, O 22%"}, {"frequency_cm-1": 206, "symmetry": "Au (∥ b)", "relative_intensity": 0, "raman_active": false, "kinetic_energy": "O 53%, In 31%"}, {"frequency_cm-1": 209, "symmetry": "Bg", "relative_intensity": null, "raman_active": true, "kinetic_energy": "Y 39%, O 34%, In 25%"}, {"frequency_cm-1": 209, "symmetry": "Au (∥ b)", "relative_intensity": 22, "raman_active": false, "kinetic_energy": "O 49%, In 39%"}, {"frequency_cm-1": 214, "symmetry": "Ag", "relative_intensity": null, "raman_active": true, "kinetic_energy": "In 53%, Y 24%, O 18%"}, {"frequency_cm-1": 216, "symmetry": "Bu (⊥ b)", "relative_intensity": 3, "raman_active": false, "kinetic_energy": "O 66%, In 32%"}, {"frequency_cm-1": 223, "symmetry": "Bg", "relative_intensity": null, "raman_active": true, "kinetic_energy": "O 73%, In 19%"}, {"frequency_cm-1": 233, "symmetry": "Ag", "relative_intensity": null, "raman_active": true, "kinetic_energy": "O 59%, Y 36%"}, {"frequency_cm-1": 239, "symmetry": "Bg", "relative_intensity": null, "raman_active": true, "kinetic_energy": "Y 47%, O 34%, In 17%"}, {"frequency_cm-1": 240, "symmetry": "Bu (⊥ b)", "relative_intensity": 5, "raman_active": false, "kinetic_energy": "O 95%"}, {"frequency_cm-1": 247, "symmetry": "Ag", "relative_intensity": null, "raman_active": true, "kinetic_energy": "O 86%"}, {"frequency_cm-1": 249, "symmetry": "Bu (⊥ b)", "relative_intensity": 96, "raman_active": false, "kinetic_energy": "O 79%, In 17%"}, {"frequency_cm-1": 250, "symmetry": "Bg", "relative_intensity": null, "raman_active": true, "kinetic_energy": "Y 60%, O 23%"}, {"frequency_cm-1": 259, "symmetry": "Au (∥ b)", "relative_intensity": 0, "raman_active": false, "kinetic_energy": "In 43%, O 36%, Y 18%"}, {"frequency_cm-1": 267, "symmetry": "Ag", "relative_intensity": null, "raman_active": true, "kinetic_energy": "O 90%"}, {"frequency_cm-1": 267, "symmetry": "Au (∥ b)", "relative_intensity": 5, "raman_active": false, "kinetic_energy": "O 78%, In 16%"}, {"frequency_cm-1": 271, "symmetry": "Au (∥ b)", "relative_intensity": 21, "raman_active": false, "kinetic_energy": "O 63%, Y 26%", "motion": "stretches Y–O"}, {"frequency_cm-1": 277, "symmetry": "Bu (⊥ b)", "relative_intensity": 6, "raman_active": false, "kinetic_energy": "O 94%"}, {"frequency_cm-1": 285, "symmetry": "Au (∥ b)", "relative_intensity": 43, "raman_active": false, "kinetic_energy": "O 82%"}, {"frequency_cm-1": 286, "symmetry": "Bg", "relative_intensity": null, "raman_active": true, "kinetic_energy": "O 91%"}, {"frequency_cm-1": 294, "symmetry": "Bu (⊥ b)", "relative_intensity": 100, "raman_active": false, "kinetic_energy": "O 71%, Y 28%"}, {"frequency_cm-1": 295, "symmetry": "Bg", "relative_intensity": null, "raman_active": true, "kinetic_energy": "O 82%"}, {"frequency_cm-1": 307, "symmetry": "Au (∥ b)", "relative_intensity": 32, "raman_active": false, "kinetic_energy": "O 86%", "motion": "stretches Y–O"}, {"frequency_cm-1": 307, "symmetry": "Bg", "relative_intensity": null, "raman_active": true, "kinetic_energy": "O 68%, In 19%"}, {"frequency_cm-1": 310, "symmetry": "Ag", "relative_intensity": null, "raman_active": true, "kinetic_energy": "O 95%"}, {"frequency_cm-1": 326, "symmetry": "Bu (⊥ b)", "relative_intensity": 33, "raman_active": false, "kinetic_energy": "O 97%", "motion": "stretches Y–O"}, {"frequency_cm-1": 338, "symmetry": "Ag", "relative_intensity": null, "raman_active": true, "kinetic_energy": "O 97%", "motion": "stretches Y–O"}, {"frequency_cm-1": 344, "symmetry": "Bg", "relative_intensity": null, "raman_active": true, "kinetic_energy": "O 91%", "motion": "stretches Y–O"}, {"frequency_cm-1": 349, "symmetry": "Ag", "relative_intensity": null, "raman_active": true, "kinetic_energy": "O 96%", "motion": "stretches Y–O"}, {"frequency_cm-1": 351, "symmetry": "Au (∥ b)", "relative_intensity": 2, "raman_active": false, "kinetic_energy": "O 80%, Y 15%", "motion": "stretches Y–O"}, {"frequency_cm-1": 355, "symmetry": "Bu (⊥ b)", "relative_intensity": 15, "raman_active": false, "kinetic_energy": "O 95%", "motion": "stretches Y–O"}, {"frequency_cm-1": 386, "symmetry": "Bg", "relative_intensity": null, "raman_active": true, "kinetic_energy": "O 97%", "motion": "stretches Y–O"}, {"frequency_cm-1": 388, "symmetry": "Au (∥ b)", "relative_intensity": 13, "raman_active": false, "kinetic_energy": "O 93%", "motion": "stretches Y–O and In–O"}, {"frequency_cm-1": 395, "symmetry": "Bu (⊥ b)", "relative_intensity": 3, "raman_active": false, "kinetic_energy": "O 89%", "motion": "stretches Y–O and In–O"}, {"frequency_cm-1": 398, "symmetry": "Ag", "relative_intensity": null, "raman_active": true, "kinetic_energy": "O 93%", "motion": "stretches Y–O"}, {"frequency_cm-1": 412, "symmetry": "Au (∥ b)", "relative_intensity": 9, "raman_active": false, "kinetic_energy": "O 95%", "motion": "stretches Y–O"}, {"frequency_cm-1": 417, "symmetry": "Bg", "relative_intensity": null, "raman_active": true, "kinetic_energy": "O 90%"}, {"frequency_cm-1": 432, "symmetry": "Bu (⊥ b)", "relative_intensity": 10, "raman_active": false, "kinetic_energy": "O 95%", "motion": "stretches Y–O"}, {"frequency_cm-1": 442, "symmetry": "Ag", "relative_intensity": null, "raman_active": true, "kinetic_energy": "O 97%", "motion": "stretches Y–O"}, {"frequency_cm-1": 466, "symmetry": "Bg", "relative_intensity": null, "raman_active": true, "kinetic_energy": "O 99%", "motion": "stretches Y–O and In–O"}, {"frequency_cm-1": 487, "symmetry": "Ag", "relative_intensity": null, "raman_active": true, "kinetic_energy": "O 97%", "motion": "stretches In–O"}, {"frequency_cm-1": 487, "symmetry": "Au (∥ b)", "relative_intensity": 16, "raman_active": false, "kinetic_energy": "O 97%", "motion": "stretches In–O"}, {"frequency_cm-1": 505, "symmetry": "Bg", "relative_intensity": null, "raman_active": true, "kinetic_energy": "O 97%", "motion": "stretches In–O"}, {"frequency_cm-1": 537, "symmetry": "Au (∥ b)", "relative_intensity": 19, "raman_active": false, "kinetic_energy": "O 97%", "motion": "stretches In–O and Y–O"}, {"frequency_cm-1": 559, "symmetry": "Bg", "relative_intensity": null, "raman_active": true, "kinetic_energy": "O 97%", "motion": "stretches Y–O and In–O"}, {"frequency_cm-1": 559, "symmetry": "Bu (⊥ b)", "relative_intensity": 29, "raman_active": false, "kinetic_energy": "O 98%", "motion": "stretches In–O and Y–O"}, {"frequency_cm-1": 562, "symmetry": "Ag", "relative_intensity": null, "raman_active": true, "kinetic_energy": "O 97%", "motion": "stretches In–O and Y–O"}, {"frequency_cm-1": 592, "symmetry": "Bu (⊥ b)", "relative_intensity": 34, "raman_active": false, "kinetic_energy": "O 94%", "motion": "stretches In–O"}, {"frequency_cm-1": 592, "symmetry": "Ag", "relative_intensity": null, "raman_active": true, "kinetic_energy": "O 94%", "motion": "stretches In–O"}, {"frequency_cm-1": 635, "symmetry": "Bu (⊥ b)", "relative_intensity": 0, "raman_active": false, "kinetic_energy": "O 96%", "motion": "stretches In–O"}, {"frequency_cm-1": 638, "symmetry": "Au (∥ b)", "relative_intensity": 0, "raman_active": false, "kinetic_energy": "O 99%", "motion": "stretches In–O"}, {"frequency_cm-1": 660, "symmetry": "Bg", "relative_intensity": null, "raman_active": true, "kinetic_energy": "O 99%", "motion": "stretches In–O"}]}, "structure": {"cell": {"a": 8.974, "b": 5.966, "c": 8.287, "beta": 104.37}, "sites": [["Ba", "4e", 0.1497, 0.2481, 0.0376], ["Y", "4e", 0.4596, 0.744, 0.5991], ["In", "4e", 0.1747, 0.7389, 0.2951], ["O", "4e", 0.0168, 0.0113, 0.2316], ["O", "4e", 0.1991, 0.6876, 0.0521], ["O", "4e", 0.3438, 0.0274, 0.8952], ["O", "4e", 0.4109, 0.567, 0.8298]], "relaxed_in": "r²SCAN", "starting_structure": "a guess, made by putting other elements into another crystal's structure, and relaxing or resizing it with learned potentials"}, "ground_state": {"method": "r²SCAN", "program": "dft", "energy_above_hull_meV_per_atom": 0, "magnetic_order": "none"}, "notes_on_the_results": {"notes": ["The second strongest line, at 249 cm⁻¹, is 96% as strong as the strongest, so a small error could make them change places.", "The Born charges, as means over directions and each element's atoms, are 2.72 for Ba, 3.64 for Y, 3.36 for In and −2.43 for O. A line's dipole needn't follow from the mean Born charges, since their principal values run from −3.11 to −1.82 for O."]}, "run_times": {"this_property": ["r²SCAN DFPT Γ-point phonons, permittivity and Born charges with their ground state (28 atoms, 24 k-points, further k-points of its own for the field's response): 76 s on 16 vCPUs (AMD EPYC)."]}}